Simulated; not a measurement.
{"formula": "LaScIr", "space_group": "Pnma", "property": "orbital make-up of the electronic states", "method": {"name": "r²SCAN, with Löwdin's projections of the states", "program": "our DFT code", "known_error": "In our tests on 61 crystals, our DFT code and VASP agreed within 0.05 eV on a centre and 1 point on a share nine times in ten, but another choice of orbitals often changes a share by 10 to 60% of itself, and typically moves a centre by 0.1 eV, or by 0.3 for an early metal's d and 0.7 for a metal's p."}, "notes": ["Our DFT code projects the states on free atoms' orbitals, made orthogonal by Löwdin's method, and our own script averages over energy, so counts and shares are approximate.", "A shell's centre is the mean energy of the middle 80% of its filled states, over all its element's atoms, and its marks are the means around their 10% and 90% points. Its count includes its share of the bonds, so a formally empty shell has one too.", "Energies are from the Fermi level, and states are counted down to −12 eV, or −17 for La 5d and Sc 3d. A shell may have gaps between its marks, so its centre is a mean and needn't be a level. Weight in a distant band can pull a mark far out, and the centre too.", "Densities of states are of both spins, and are converged to about 5%, except beside narrow peaks and in dips. Those at the Fermi level are averaged over about 0.1 eV, so beside a steep edge they take in its tail.", "The rest of the states lies in shells that aren't named, such as most elements' outer s, or in no orbital, as between the atoms. Most metals' empty p shells aren't projected on, so their neighbours' counts and shares take in part of that weight.", "The d shells of La and Sc are wide enough to take in part of the neighbours' states, so their weight in the filled states and at the Fermi level can be too high.", "The f shell of La is empty in the free atom, so its count is mixed in from other states, and its weight in the filled states and at the Fermi level depends much on the projection.", "These states are calculated without spin–orbit coupling, which would split Ir 5d."], "values": {"filled_shells": {"La 5d": {"electrons_per_atom": 2.4, "centre_eV": -2.15, "lower_mark_eV": -4.0, "upper_mark_eV": -0.2}, "La 4f": {"electrons_per_atom": 0.2, "centre_eV": -2.1, "lower_mark_eV": -3.2, "upper_mark_eV": -0.3}, "Sc 3d": {"electrons_per_atom": 1.7, "centre_eV": -1.97, "lower_mark_eV": -3.6, "upper_mark_eV": -0.2}, "Ir 5d": {"electrons_per_atom": 8.0, "centre_eV": -2.72, "lower_mark_eV": -3.3, "upper_mark_eV": -2.1}}, "states_at_the_fermi_level_per_eV_per_atom": 0.94, "mean_states_per_eV_per_atom_in_ranges_from_the_fermi_level": {"−1.5 to 0 eV": 0.64, "−0.3 to 0 eV": 0.85, "0 to 0.3 eV": 0.78, "0 to 1.5 eV": 0.98}, "shares_at_the_fermi_level_percent": {"La 5d": 38, "Sc 3d": 31, "Ir 5d": 7, "La 4f": 3, "the rest": 20}, "states_at_the_fermi_level_per_eV_per_atom_of_its_element": {"La 5d": 1.08, "La 4f": 0.093, "Sc 3d": 0.87, "Ir 5d": 0.2}}, "structure": {"cell": {"a": 7.237, "b": 4.772, "c": 8.206}, "sites": [["La", "4c", 0.0325, 0.25, 0.1762], ["Sc", "4c", 0.1295, 0.25, 0.581], ["Ir", "4c", 0.266, 0.25, 0.9196]], "relaxed_in": "r²SCAN", "starting_structure": "a guess, made by putting other elements into another crystal's structure, and relaxing or resizing it with learned potentials"}, "ground_state": {"method": "r²SCAN", "program": "our DFT code", "energy_above_hull_meV_per_atom": 1, "magnetic_order": "none"}, "notes_on_the_results": {"notes": ["Within 1.5 eV of the Fermi level the density of states, per eV and atom and averaged over about 0.1 eV, is highest (1.62) at the upper end of that range. Within 1.5 eV of the Fermi level it is lowest (0.38) at the lower end of that range."]}, "run_times": {"this_property": ["Our DFT code, r²SCAN single point with density of states (12 atoms, 200 k-points, 1,008-point k-mesh for the density of states): 54 s on 16 vCPUs (Intel Xeon)."]}}